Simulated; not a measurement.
{"material": "Pnma PtSi(100) on P2₁2₁2₁ KAs(001)", "family": "metals on semiconductors and insulators", "design": {"substrate": "KAs", "film": "PtSi", "fit": 1}, "method": "One abrupt interface between two stoichiometric slabs in vacuum, at 0 K, with the film strained to the substrate. Indices are on the axes of each space group's standard setting. Each crystal was relaxed beforehand in r²SCAN+rVV10 in VASP. The learned potential PET-MAD ranked its faces and endings, and with D3 chose the arrangement, and but for magnetic metals and some other magnets set the film's thinning and inner displacements and each slab's far face, which DFT holds as they are. r²SCAN+rVV10 in our DFT code (PAW, 480 eV, dipole correction) relaxed up to 6 Å on each side of the interface, and the same atoms of each slab alone, for up to three pairs of endings. The values are those of the pair with the highest work of separation less the cost of its two cuts, which is the potential's less what the bare slabs gain in DFT. Band edges are those of the unstrained bulk crystals in HSE06, plus any spin–orbit shift from r²SCAN in VASP, lined up by the atoms' potentials in each slab's middle, and followed to the interface along any field there.", "check_against_measurements": {"summary": "The barriers were compared with published measurements on 249 pairs, whatever face was measured and with a pair's two barriers related by its measured gap, and were 0.45 eV off for electrons and 0.53 for holes (root mean square), with the largest misses on wide gaps. Their differences between two substrates under one metal beat predicting none, though for electrons only narrowly without the gaps of over 5 eV, but those between two metals on one substrate didn't: they were 0.44 eV off against 0.38, though 70% of those measured at 0.2 eV or more had the right sign. The works were compared with those of 62 pairs, mostly from liquid drops on ceramics or glass and then raised by 28% (the median by which the solid metals' calculated surface energies exceed their liquids' measured surface tensions), and were 0.76 J/m² too high on average, most of all on nitrides, SiC and diamond, and their differences were worse than predicting none (1.04 against 0.54 J/m²). The dipole is unchecked. Where two metals' barriers were calculated to differ by 0.65 eV or more, the measured difference was typically a third of that, so a ranking of metals is the calculation's, and may not hold in real contacts. The 25 electron barriers that were calculated at 0.6 eV or less, with 1.5 eV or more for holes, were 0.5 eV too low on average. About a fifth of the library was added after this comparison: most of its magnets, ordered alloys and semimetals, every crystal of over 24 atoms, and those with Pr, Nd or a noble gas. Eleven electron barriers with those metals, seven of them Cr's, were then 0.77 eV off, or 0.43 without Cr on BN, which was 2.2 eV too low. Three more were stopped unfinished.", "properties": {"electron barrier": {"bar": "missed, with an error in a change of substrate of 0.63 eV, against a bar of 0.40 and 1.31 for predicting no change", "least_change_taken_as_resolved": "0.65 eV"}, "hole barrier": {"bar": "missed, with an error in a change of substrate of 0.80 eV, against a bar of 0.40 and 1.71 for predicting no change", "least_change_taken_as_resolved": "0.8 eV"}}, "failed": {"a barrier's change between two metals on one substrate": "an error of 0.44 eV, against a bar of 0.40 and 0.38 for predicting no change", "work of separation": "an error in a change of 1.04 J/m², against a bar of 0.45 and 0.54 for predicting no change"}}, "known_limit": "Against measurements of liquid metals on crystals with a gap, this method's works of separation did worse than predicting no change. They are those of ideal, clean faces, and can be many times the measured ones, above all on diamond, SiC and nitrides.", "warnings": ["Nothing tests how far the two crystals would react in time, or whether this interface could be grown. Other faces, endings or oxygen contents can give very different values."], "caution": "Some of these results are doubtful; see the notes after them.", "substrate": {"formula": "KAs", "space_group": "P2_12_12_1", "lattice_lengths_A": [6.401, 6.633, 11.551], "face": "(001)", "cells_in_the_ending": 1, "outer_planes_before_relaxing": "K, As at 1.2 Å, K at 1.5 Å, As at 2.1 Å", "on_the_relaxed_bare_face": "each element's outermost atom lies at a depth of 0.0 Å for K and 1.0 Å for As", "hse06_gap_eV": 1.35, "r2scan_rvv10_gap_without_spin_orbit_coupling_eV": 1.0, "spin_orbit_coupling_included": true, "bare_ionisation_energy_eV": 2.16, "bare_electron_affinity_eV": 0.81}, "film": {"formula": "PtSi", "space_group": "Pnma", "lattice_lengths_A": [5.611, 3.606, 5.932], "face": "(100)", "cells_in_the_ending": 1, "outer_planes_before_relaxing": "Si, Pt₂ at 1.0 Å, Si at 2.0 Å, Si at 2.8 Å", "on_the_relaxed_bare_face": "each element's outermost atom lies at a depth of 0.0 Å for Si and 0.9 Å for Pt", "note": "The lattice lengths are the unstrained crystal's, and the bare levels the strained film's.", "bare_work_function_eV": 5.06}, "fit": "4 cells of PtSi(100) on 2 of KAs(001), with [011] along [010], in 84.9 Å² and 144 atoms; the film is strained by +4.4% and −4.9% in the plane and −0.3% along its normal", "values": {"electron_barrier_eV": 0.97, "hole_barrier_eV": 0.37, "work_of_separation_J_per_m2": 0.93, "shortest_distance_across_A": 2.44, "interface_dipole_eV": 3.27}, "standard_errors": {}, "definitions": {"electron_barrier_eV": "The substrate's conduction edge less the Fermi level.", "hole_barrier_eV": "The Fermi level less the substrate's valence edge.", "work_of_separation_J_per_m2": "The energy to part the interface into two relaxed slabs, with the film still strained.", "shortest_distance_across_A": "The shortest distance between an atom of the substrate and one of the film.", "interface_dipole_eV": "How far joining raises the film's levels against the substrate's, from where a common vacuum level puts them."}, "search": ["the learned potential PET-MAD, with D3's dispersion, relaxed 32 placings, and has a work of separation of 1.00 J/m² for this one", "KAs ends, before relaxing and in one cell of its face, in K, As at 1.2 Å, K at 1.5 Å, As at 2.1 Å", "PtSi ends, before relaxing and in one cell of its face, in Si, Pt₂ at 1.0 Å, Si at 2.0 Å, Si at 2.8 Å"], "other_endings": [], "bonding": "shortest distance across 2.44 Å (Si–As, the film's atom first); contacts within 1.17 times their covalent radii and 0.7 Å of both atoms' shortest: Si–As 2.4 per nm² at 2.44–2.51 Å, Si–K 2.4 per nm² at 3.15–3.20 Å, Pt–K 10.6 per nm² at 3.18–3.78 Å", "structure": {"cell_A": [[0.0, 6.633, 0.0], [-12.803, 0.0, 0.0], [0.0, 0.0, 50.4]], "symbols": "K As K As As K As K K As K As As K As K K As K As As K As K K As K As As K As K K As K As As K As K K As K As As K As K K As K As As K As K K As K As As K As K Si Pt Pt Si Si Pt Pt Si Si Pt Pt Si Si Pt Pt Si Si Pt Pt Si Si Pt Pt Si Si Pt Pt Si Si Pt Pt Si Si Pt Pt Si Si Pt Pt Si Si Pt Pt Si Si Pt Pt Si Si Pt Pt Si Si Pt Pt Si Si Pt Pt Si Si Pt Pt Si Si Pt Pt Si Si Pt Pt Si Si Pt Pt Si Si Pt Pt Si", "substrate_atoms": 64, "positions_from_the_learned_potential_A": [[-2.21, 2.47, 6.78], [-5.35, 2.15, 7.86], [-0.42, 5.92, 8.26], [-3.74, 0.42, 8.71], [-0.57, 2.9, 9.58], [-3.79, 4.04, 10.09], [-2.11, 1.17, 10.46], [-5.29, 0.99, 11.62], [-1.09, 4.33, 12.46], [-4.29, 4.49, 13.62], [-2.58, 0.72, 13.98], [-5.81, 6.21, 14.56], [-2.61, 3.74, 15.32], [-5.78, 2.6, 15.9], [-1.09, 5.46, 16.25], [-4.29, 5.62, 17.42], [-2.11, 2.3, 18.24], [-5.31, 2.14, 19.4], [-0.62, 5.91, 19.75], [-3.79, 0.42, 20.34], [-0.59, 2.9, 21.09], [-3.82, 4.04, 21.68], [-2.11, 1.17, 22.03], [-5.31, 1.01, 23.19], [-1.09, 4.84, 23.51], [-4.24, 4.33, 25.07], [-2.99, 0.86, 25.81], [-5.75, 5.8, 26.33], [-2.14, 3.86, 26.2], [-6.09, 1.67, 28.61], [-0.56, 5.7, 26.72], [-3.83, 4.31, 28.76], [-8.61, 2.47, 6.78], [-11.75, 2.15, 7.86], [-6.82, 5.92, 8.26], [-10.14, 0.42, 8.71], [-6.97, 2.9, 9.58], [-10.19, 4.04, 10.09], [-8.52, 1.17, 10.46], [-11.7, 0.99, 11.62], [-7.49, 4.33, 12.46], [-10.69, 4.49, 13.62], [-8.98, 0.72, 13.98], [-12.21, 6.21, 14.56], [-9.01, 3.74, 15.32], [-12.18, 2.6, 15.9], [-7.49, 5.46, 16.25], [-10.69, 5.62, 17.42], [-8.52, 2.3, 18.24], [-11.71, 2.14, 19.4], [-7.02, 5.91, 19.75], [-10.2, 0.42, 20.34], [-7.0, 2.9, 21.09], [-10.22, 4.04, 21.68], [-8.51, 1.17, 22.03], [-11.72, 1.01, 23.19], [-7.41, 4.09, 24.11], [-10.12, 3.4, 25.84], [-8.65, 0.57, 25.67], [-11.33, 5.42, 25.39], [-8.86, 3.17, 27.94], [-12.58, 2.54, 27.67], [-7.31, 5.18, 28.17], [-10.57, 6.17, 28.66], [-7.37, 3.5, 43.62], [-8.33, 1.55, 42.76], [-5.34, 0.38, 42.64], [-6.35, 5.09, 41.79], [-6.54, 1.74, 40.98], [-8.89, 2.06, 39.9], [-5.22, 6.52, 39.81], [-7.47, 0.23, 38.95], [-7.42, 3.51, 38.08], [-8.32, 1.54, 37.12], [-5.64, 0.4, 37.07], [-6.54, 5.06, 36.11], [-6.53, 1.69, 35.23], [-8.82, 2.02, 34.35], [-5.07, 6.49, 34.29], [-7.4, 0.16, 33.24], [-7.59, 3.47, 32.39], [-8.44, 1.48, 31.51], [-5.6, 0.36, 31.48], [-6.66, 5.1, 30.54], [-10.57, 1.85, 43.62], [-11.53, 6.53, 42.76], [-8.54, 5.36, 42.64], [-9.56, 3.43, 41.79], [-9.74, 0.08, 40.98], [-12.09, 0.4, 39.9], [-8.42, 4.86, 39.81], [-10.67, 5.2, 38.95], [-10.62, 1.85, 38.08], [-11.52, 6.51, 37.12], [-8.84, 5.37, 37.07], [-9.74, 3.4, 36.11], [-9.73, 0.03, 35.24], [-12.0, 0.36, 34.4], [-8.3, 4.82, 34.28], [-10.64, 5.16, 33.25], [-10.64, 1.8, 32.36], [-11.85, 6.56, 31.62], [-8.92, 5.26, 31.44], [-9.57, 3.27, 30.32], [-0.96, 0.19, 43.62], [-1.92, 4.87, 42.76], [-11.74, 3.7, 42.64], [-12.76, 1.77, 41.79], [-0.14, 5.05, 40.98], [-2.49, 5.38, 39.9], [-11.62, 3.2, 39.81], [-1.07, 3.54, 38.95], [-1.02, 0.2, 38.08], [-1.92, 4.86, 37.12], [-12.04, 3.71, 37.07], [-0.14, 1.74, 36.11], [-0.11, 4.99, 35.23], [-2.38, 5.36, 34.39], [-11.5, 3.15, 34.24], [-0.96, 3.53, 33.17], [-1.21, 0.29, 32.44], [-2.09, 4.96, 31.58], [-11.69, 3.75, 31.33], [-0.13, 1.87, 30.71], [-4.17, 5.16, 43.62], [-5.12, 3.21, 42.76], [-2.14, 2.04, 42.64], [-3.15, 0.12, 41.79], [-3.34, 3.4, 40.98], [-5.69, 3.72, 39.9], [-2.01, 1.54, 39.81], [-4.27, 1.89, 38.95], [-4.22, 5.17, 38.08], [-5.12, 3.2, 37.12], [-2.44, 2.06, 37.07], [-3.34, 0.08, 36.11], [-3.33, 3.37, 35.25], [-5.59, 3.68, 34.39], [-1.9, 1.56, 34.32], [-4.22, 1.86, 33.22], [-4.29, 5.14, 32.41], [-5.4, 3.25, 31.59], [-2.42, 2.19, 31.45], [-3.32, 0.21, 30.61]], "relaxed_positions_A": [[-2.21, 2.47, 6.78], [-5.35, 2.15, 7.86], [-0.42, 5.92, 8.26], [-3.74, 0.42, 8.71], [-0.57, 2.9, 9.58], [-3.79, 4.04, 10.09], [-2.11, 1.17, 10.46], [-5.29, 0.99, 11.62], [-1.09, 4.33, 12.46], [-4.29, 4.49, 13.62], [-2.58, 0.72, 13.98], [-5.81, 6.21, 14.56], [-2.61, 3.74, 15.32], [-5.78, 2.6, 15.9], [-1.09, 5.46, 16.25], [-4.29, 5.62, 17.42], [-2.11, 2.3, 18.24], [-5.31, 2.14, 19.4], [-0.62, 5.91, 19.75], [-3.79, 0.42, 20.34], [-0.59, 2.9, 21.09], [-3.82, 4.04, 21.68], [-2.11, 1.17, 22.03], [-5.31, 1.01, 23.19], [-1.11, 4.84, 23.53], [-4.25, 4.33, 25.06], [-2.98, 0.83, 25.76], [-5.77, 5.81, 26.31], [-2.17, 3.82, 26.22], [-6.13, 1.69, 28.62], [-0.6, 5.64, 26.79], [-3.82, 4.28, 28.77], [-8.61, 2.47, 6.78], [-11.75, 2.15, 7.86], [-6.82, 5.92, 8.26], [-10.14, 0.42, 8.71], [-6.97, 2.9, 9.58], [-10.19, 4.04, 10.09], [-8.52, 1.17, 10.46], [-11.7, 0.99, 11.62], [-7.49, 4.33, 12.46], [-10.69, 4.49, 13.62], [-8.98, 0.72, 13.98], [-12.21, 6.21, 14.56], [-9.01, 3.74, 15.32], [-12.18, 2.6, 15.9], [-7.49, 5.46, 16.25], [-10.69, 5.62, 17.42], [-8.52, 2.3, 18.24], [-11.71, 2.14, 19.4], [-7.02, 5.91, 19.75], [-10.2, 0.42, 20.34], [-7.0, 2.9, 21.09], [-10.22, 4.04, 21.68], [-8.51, 1.17, 22.03], [-11.72, 1.01, 23.19], [-7.4, 4.1, 24.08], [-10.12, 3.46, 25.79], [-8.68, 0.6, 25.62], [-11.37, 5.46, 25.42], [-8.86, 3.18, 27.91], [-12.57, 2.52, 27.61], [-7.32, 5.19, 28.16], [-10.59, 6.11, 28.66], [-7.38, 3.5, 43.66], [-8.34, 1.55, 42.8], [-5.36, 0.38, 42.68], [-6.37, 5.09, 41.83], [-6.56, 1.73, 41.03], [-8.91, 2.06, 39.94], [-5.23, 6.51, 39.86], [-7.49, 0.22, 39.0], [-7.44, 3.51, 38.12], [-8.34, 1.53, 37.16], [-5.66, 0.39, 37.11], [-6.56, 5.05, 36.15], [-6.54, 1.69, 35.27], [-8.81, 2.02, 34.42], [-5.11, 6.5, 34.32], [-7.41, 0.16, 33.24], [-7.55, 3.49, 32.44], [-8.48, 1.54, 31.58], [-5.59, 0.35, 31.45], [-6.61, 5.07, 30.49], [-10.59, 1.84, 43.66], [-11.55, 6.52, 42.8], [-8.56, 5.35, 42.68], [-9.57, 3.43, 41.83], [-9.76, 0.07, 41.03], [-12.11, 0.4, 39.94], [-8.44, 4.85, 39.86], [-10.69, 5.2, 39.0], [-10.64, 1.85, 38.12], [-11.54, 6.51, 37.16], [-8.86, 5.37, 37.11], [-9.76, 3.39, 36.15], [-9.74, 0.03, 35.28], [-12.01, 0.36, 34.44], [-8.32, 4.83, 34.32], [-10.62, 5.14, 33.27], [-10.65, 1.85, 32.41], [-11.75, 6.55, 31.67], [-8.84, 5.28, 31.44], [-9.56, 3.31, 30.32], [-0.98, 0.18, 43.66], [-1.94, 4.86, 42.8], [-11.76, 3.69, 42.68], [-12.78, 1.77, 41.83], [-0.16, 5.05, 41.03], [-2.51, 5.37, 39.94], [-11.64, 3.19, 39.86], [-1.09, 3.54, 39.0], [-1.04, 0.19, 38.12], [-1.94, 4.85, 37.16], [-12.06, 3.71, 37.11], [-0.15, 1.73, 36.15], [-0.13, 4.99, 35.28], [-2.38, 5.36, 34.44], [-11.54, 3.16, 34.27], [-0.99, 3.5, 33.21], [-1.14, 0.26, 32.48], [-2.14, 4.97, 31.65], [-11.71, 3.73, 31.29], [-0.06, 1.78, 30.66], [-4.18, 5.16, 43.66], [-5.14, 3.21, 42.8], [-2.16, 2.03, 42.68], [-3.17, 0.11, 41.83], [-3.36, 3.39, 41.03], [-5.71, 3.71, 39.94], [-2.03, 1.53, 39.86], [-4.29, 1.88, 39.0], [-4.24, 5.17, 38.12], [-5.14, 3.19, 37.16], [-2.46, 2.05, 37.11], [-3.36, 0.07, 36.15], [-3.33, 3.36, 35.28], [-5.58, 3.68, 34.44], [-1.91, 1.54, 34.35], [-4.2, 1.85, 33.23], [-4.33, 5.18, 32.45], [-5.36, 3.26, 31.64], [-2.31, 2.17, 31.42], [-3.3, 0.2, 30.62]], "largest_force_eV_per_A": 0.031}, "notes_on_the_results": {"warnings": ["The joined cell has rearranged, moving an atom of K in KAs by 1.5 Å, and another search could end elsewhere."]}, "run_times": ["structure search with the learned potential PET-MAD and D3 (144 atoms): 365 s on 16 vCPUs (AMD EPYC).", "r²SCAN+rVV10 potentials and edges of a bulk crystal in our DFT code (16 atoms): 16 s on 16 vCPUs (Intel Xeon).", "HSE06 band edges of a bulk crystal in our DFT code (16 atoms): 13 s on 16 vCPUs (AMD EPYC).", "r²SCAN+rVV10 relaxation of a slab in our DFT code, 3 runs (64 to 144 atoms): 115 to 1,103 s each on 16 vCPUs (AMD EPYC).", "r²SCAN+rVV10 single point of a slab in our DFT code (144 atoms): 492 s on 60 vCPUs (Intel Xeon).", "r²SCAN+rVV10 single point of a slab in our DFT code, 2 runs (64 to 80 atoms): 136 to 183 s each on 16 vCPUs (Intel Xeon)."]}